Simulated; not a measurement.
{"material": "I4₁/amd TbAsO₄(100) on P-3m1 HfS₂(0001)", "family": "junctions of semiconductors and insulators", "design": {"substrate": "HfS2", "film": "TbAsO4", "fit": 1}, "method": "One abrupt interface between two stoichiometric slabs in vacuum, at 0 K, with the film strained to the substrate. Indices are on the axes of each space group's standard setting. Each crystal was relaxed beforehand in r²SCAN+rVV10 in VASP. The learned potential PET-MAD ranked its faces and endings, and with D3 chose the arrangement, and but for magnetic metals and some other magnets set the film's thinning and inner displacements and each slab's far face, which DFT holds as they are. r²SCAN+rVV10 in our DFT code (PAW, 480 eV, dipole correction) relaxed up to 6 Å on each side of the interface, and the same atoms of each slab alone, for up to three pairs of endings. The values are those of the pair with the highest work of separation less the cost of its two cuts, which is the potential's less what the bare slabs gain in DFT. Band edges are those of the unstrained bulk crystals in HSE06, plus any spin–orbit shift from r²SCAN in VASP, lined up by the atoms' potentials in each slab's middle, and followed to the interface along any field there.", "check_against_measurements": {"summary": "The valence offsets were compared with published measurements on 103 pairs, whatever face was measured, and the conduction offsets on 40, many of them derived from measured gaps. They were 0.91 and 0.93 eV off (root mean square). Half of the valence offsets were within 0.38 eV, but 19 missed by over 1 eV, and the worst by 3.9 eV. Sorted afterwards, those with a face that is said to be made neutral by a partly filled plane, or with a warning of a field, did no better than predicting no change, and those with a gap of over 6 eV were about 1.2 eV off. The work and the dipole are unchecked. About a fifth of the library was added after this comparison: most of its magnets, ordered alloys and semimetals, every crystal of over 24 atoms, and those with Pr, Nd or a noble gas.", "properties": {"valence offset": {"bar": "missed, with a mean error in a change of 0.92 eV, against a bar of 0.35 and 1.76 for predicting no change", "least_change_taken_as_resolved": "0.95 eV"}, "conduction offset": {"bar": "missed, with a mean error in a change of 0.70 eV, against a bar of 0.35 and 1.42 for predicting no change", "least_change_taken_as_resolved": "0.95 eV"}}}, "known_limit": "Where our DFT code holds a lanthanide's 4f shell in the core, it uses pslibrary's PAW files with an added f projector. That projector was set by agreement with VASP, so a repeat in VASP isn't wholly independent.", "warnings": ["The 4f electrons of Tb are held in the core, as for a trivalent atom, by pslibrary's PAW files with an added f projector that was set by agreement with VASP.", "Nothing tests whether the two crystals would react, or whether this interface could be grown. Other faces, endings or oxygen contents can give very different values."], "substrate": {"formula": "HfS2", "space_group": "P-3m1", "lattice_lengths_A": [3.63, 3.63, 5.885], "face": "(0001)", "cells_in_the_ending": 1, "outer_planes_before_relaxing": "S, Hf at 1.4 Å, S at 2.9 Å", "hse06_gap_eV": 1.85, "r2scan_rvv10_gap_without_spin_orbit_coupling_eV": 1.33, "spin_orbit_coupling_included": true, "bare_ionisation_energy_eV": 6.81, "bare_electron_affinity_eV": 4.96}, "film": {"formula": "TbAsO4", "space_group": "I4_1/amd", "lattice_lengths_A": [7.066, 7.066, 6.319], "face": "(100)", "cells_in_the_ending": 1, "outer_planes_before_relaxing": "O₂, Tb₂As₂O₄ at 1.3 Å, O₂ at 2.6 Å", "note": "The lattice lengths are the unstrained crystal's, and the bare levels the strained film's.", "hse06_gap_eV": 6.0, "r2scan_rvv10_gap_without_spin_orbit_coupling_eV": 4.71, "spin_orbit_coupling_included": true, "bare_ionisation_energy_eV": 9.02, "bare_electron_affinity_eV": 3.02}, "fit": "1 cell of TbAsO₄(100) on 4 of HfS₂(0001), with [001] along [1-100], in 45.6 Å² and 120 atoms; the film is strained by +2.7% and −0.5% in the plane and −0.1% along its normal", "values": {"valence_offset_eV": -1.98, "conduction_offset_eV": 2.18, "work_of_separation_J_per_m2": 0.34, "shortest_distance_across_A": 2.93, "interface_dipole_eV": 0.24, "alignment": "straddling (type I), with the lower conduction edge in HfS₂ and the higher valence edge in HfS₂"}, "standard_errors": {}, "definitions": {"valence_offset_eV": "The film's valence edge less the substrate's.", "conduction_offset_eV": "The film's conduction edge less the substrate's.", "work_of_separation_J_per_m2": "The energy to part the interface into two relaxed slabs, with the film still strained.", "shortest_distance_across_A": "The shortest distance between an atom of the substrate and one of the film.", "interface_dipole_eV": "How far joining raises the film's levels against the substrate's, from where a common vacuum level puts them."}, "search": ["the learned potential PET-MAD, with D3's dispersion, relaxed 32 placings, and has a work of separation of 0.36 J/m² for this one", "HfS₂ ends, before relaxing and in one cell of its face, in S, Hf at 1.4 Å, S at 2.9 Å", "TbAsO₄ ends, before relaxing and in one cell of its face, in O₂, Tb₂As₂O₄ at 1.3 Å, O₂ at 2.6 Å", "the potential has no spin, and was given Y in place of Tb"], "other_endings": [], "bonding": "shortest distance across 2.93 Å (O–S, the film's atom first); contacts within 1.17 times their covalent radii and 0.7 Å of both atoms' shortest: Tb–S 2.2 per nm² at 3.47 Å", "structure": {"cell_A": [[0.0, 6.287, 0.0], [-7.26, 0.0, 0.0], [0.0, 0.0, 56.0]], "symbols": "S Hf S S Hf S S Hf S S Hf S S Hf S S Hf S S Hf S S Hf S S Hf S S Hf S S Hf S S Hf S S Hf S S Hf S S Hf S S Hf S O O Tb Tb As As O O O O O O O O Tb Tb As As O O O O O O O O Tb Tb As As O O O O O O O O Tb Tb As As O O O O O O O O Tb Tb As As O O O O O O O O Tb Tb As As O O O O O O", "substrate_atoms": 48, "positions_from_the_learned_potential_A": [[-1.82, 1.04, 6.6], [-3.64, 6.27, 8.03], [-3.63, 2.09, 9.47], [-1.81, 1.05, 12.48], [-3.63, 6.29, 13.91], [-3.63, 2.1, 15.35], [-1.81, 1.05, 18.36], [-3.63, 6.29, 19.8], [-3.63, 2.1, 21.23], [-1.82, 1.01, 24.25], [-3.64, 0.01, 25.71], [-3.64, 2.12, 27.05], [-3.63, 4.18, 6.6], [-5.45, 3.13, 8.03], [-5.45, 5.23, 9.47], [-3.63, 4.19, 12.48], [-5.44, 3.14, 13.91], [-5.44, 5.24, 15.35], [-3.63, 4.19, 18.36], [-5.44, 3.14, 19.8], [-5.44, 5.24, 21.23], [-3.64, 4.23, 24.23], [-5.45, 3.13, 25.62], [-5.45, 5.21, 27.16], [-5.45, 1.04, 6.6], [-0.01, 6.27, 8.03], [-0.0, 2.09, 9.47], [-5.44, 1.05, 12.48], [0.0, 0.0, 13.91], [-7.26, 2.1, 15.35], [-5.44, 1.05, 18.36], [0.0, 0.0, 19.8], [-7.26, 2.1, 21.23], [-5.45, 1.0, 24.25], [-0.01, 0.01, 25.71], [-0.0, 2.12, 27.05], [-0.0, 4.18, 6.6], [-1.82, 3.13, 8.03], [-1.82, 5.23, 9.47], [-0.0, 4.19, 12.48], [-1.81, 3.14, 13.91], [-1.81, 5.24, 15.35], [-0.0, 4.19, 18.36], [-1.81, 3.14, 19.8], [-1.81, 5.24, 21.23], [-0.0, 4.23, 24.23], [-1.82, 3.13, 25.62], [-1.82, 5.21, 27.16], [-1.84, 4.35, 49.4], [-5.46, 5.1, 49.4], [-5.47, 0.71, 48.08], [-1.84, 2.46, 48.08], [-1.84, 5.53, 48.23], [-5.46, 3.92, 48.23], [-3.11, 0.38, 48.23], [-4.19, 2.78, 48.24], [-0.56, 0.38, 48.23], [-6.74, 2.78, 48.23], [-5.46, 4.96, 46.85], [-1.84, 4.49, 46.85], [-5.47, 1.26, 45.91], [-1.83, 1.91, 45.91], [-1.84, 3.95, 44.64], [-5.46, 5.5, 44.64], [-5.47, 2.38, 44.64], [-1.83, 0.78, 44.64], [-6.77, 3.46, 44.64], [-0.53, 5.99, 44.64], [-4.16, 3.45, 44.63], [-3.14, 6.0, 44.63], [-1.81, 1.89, 43.36], [-5.49, 1.28, 43.36], [-1.86, 4.42, 42.41], [-5.44, 5.03, 42.41], [-5.46, 0.79, 41.12], [-1.84, 2.37, 41.12], [-1.83, 5.52, 41.12], [-5.47, 3.93, 41.12], [-3.12, 0.32, 41.12], [-4.18, 2.85, 41.12], [-0.52, 0.32, 41.12], [-6.78, 2.84, 41.12], [-5.44, 5.03, 39.83], [-1.86, 4.42, 39.83], [-5.49, 1.28, 38.88], [-1.81, 1.89, 38.88], [-1.83, 3.94, 37.59], [-5.47, 5.52, 37.59], [-5.46, 2.38, 37.59], [-1.84, 0.78, 37.59], [-6.75, 3.46, 37.58], [-0.55, 5.99, 37.59], [-4.15, 3.46, 37.59], [-3.15, 5.99, 37.59], [-1.81, 1.89, 36.3], [-5.49, 1.28, 36.3], [-1.86, 4.42, 35.35], [-5.44, 5.03, 35.35], [-5.47, 0.8, 34.06], [-1.84, 2.37, 34.07], [-1.84, 5.53, 34.07], [-5.46, 3.93, 34.06], [-3.14, 0.32, 34.07], [-4.16, 2.85, 34.07], [-0.53, 0.31, 34.08], [-6.77, 2.86, 34.08], [-5.46, 5.05, 32.79], [-1.84, 4.4, 32.79], [-5.47, 1.34, 31.87], [-1.83, 1.83, 31.88], [-1.83, 3.87, 30.6], [-5.46, 5.58, 30.58], [-5.46, 2.39, 30.51], [-1.83, 0.77, 30.53], [-6.74, 3.52, 30.48], [-0.55, 5.93, 30.51], [-4.18, 3.52, 30.48], [-3.12, 5.94, 30.51], [-1.83, 1.94, 29.35], [-5.46, 1.21, 29.33]], "relaxed_positions_A": [[-1.82, 1.04, 6.6], [-3.64, 6.27, 8.03], [-3.63, 2.09, 9.47], [-1.81, 1.05, 12.48], [-3.63, 6.29, 13.91], [-3.63, 2.1, 15.35], [-1.81, 1.05, 18.36], [-3.63, 6.29, 19.8], [-3.63, 2.1, 21.23], [-1.82, 1.01, 24.24], [-3.64, 0.0, 25.7], [-3.65, 2.11, 27.05], [-3.63, 4.18, 6.6], [-5.45, 3.13, 8.03], [-5.45, 5.23, 9.47], [-3.63, 4.19, 12.48], [-5.44, 3.14, 13.91], [-5.44, 5.24, 15.35], [-3.63, 4.19, 18.36], [-5.44, 3.14, 19.8], [-5.44, 5.24, 21.23], [-3.64, 4.21, 24.22], [-5.45, 3.12, 25.62], [-5.45, 5.2, 27.15], [-5.45, 1.04, 6.6], [-0.01, 6.27, 8.03], [-0.0, 2.09, 9.47], [-5.44, 1.05, 12.48], [0.0, 0.0, 13.91], [-7.26, 2.1, 15.35], [-5.44, 1.05, 18.36], [0.0, 0.0, 19.8], [-7.26, 2.1, 21.23], [-5.45, 1.0, 24.23], [-0.01, 0.0, 25.7], [-0.0, 2.11, 27.05], [-0.0, 4.18, 6.6], [-1.82, 3.13, 8.03], [-1.82, 5.23, 9.47], [0.0, 4.19, 12.48], [-1.81, 3.14, 13.91], [-1.81, 5.24, 15.35], [0.0, 4.19, 18.36], [-1.81, 3.14, 19.8], [-1.81, 5.24, 21.23], [-0.01, 4.21, 24.22], [-1.82, 3.12, 25.63], [-1.82, 5.21, 27.15], [-1.84, 4.35, 49.42], [-5.46, 5.11, 49.42], [-5.47, 0.71, 48.1], [-1.84, 2.46, 48.1], [-1.84, 5.53, 48.25], [-5.46, 3.92, 48.25], [-3.11, 0.38, 48.26], [-4.19, 2.78, 48.26], [-0.56, 0.38, 48.26], [-6.74, 2.79, 48.26], [-5.46, 4.96, 46.87], [-1.84, 4.49, 46.88], [-5.47, 1.26, 45.93], [-1.83, 1.91, 45.93], [-1.84, 3.95, 44.67], [-5.46, 5.51, 44.67], [-5.47, 2.39, 44.66], [-1.83, 0.79, 44.66], [-6.77, 3.46, 44.66], [-0.53, 5.99, 44.66], [-4.16, 3.45, 44.65], [-3.14, 6.01, 44.65], [-1.81, 1.89, 43.38], [-5.49, 1.28, 43.38], [-1.86, 4.43, 42.43], [-5.44, 5.03, 42.43], [-5.46, 0.8, 41.14], [-1.84, 2.38, 41.14], [-1.83, 5.53, 41.14], [-5.47, 3.93, 41.14], [-3.12, 0.32, 41.14], [-4.18, 2.85, 41.14], [-0.52, 0.32, 41.14], [-6.78, 2.85, 41.14], [-5.44, 5.03, 39.85], [-1.86, 4.42, 39.85], [-5.49, 1.28, 38.9], [-1.81, 1.89, 38.9], [-1.83, 3.94, 37.61], [-5.47, 5.52, 37.61], [-5.46, 2.38, 37.61], [-1.84, 0.79, 37.61], [-6.75, 3.46, 37.61], [-0.55, 5.99, 37.61], [-4.15, 3.47, 37.61], [-3.15, 5.99, 37.61], [-1.81, 1.89, 36.32], [-5.49, 1.28, 36.32], [-1.86, 4.43, 35.37], [-5.44, 5.03, 35.37], [-5.46, 0.8, 34.08], [-1.83, 2.37, 34.09], [-1.84, 5.53, 34.09], [-5.46, 3.93, 34.08], [-3.14, 0.32, 34.08], [-4.16, 2.85, 34.08], [-0.53, 0.31, 34.09], [-6.77, 2.87, 34.09], [-5.46, 5.05, 32.81], [-1.84, 4.41, 32.81], [-5.47, 1.35, 31.87], [-1.83, 1.83, 31.88], [-1.83, 3.88, 30.62], [-5.46, 5.59, 30.59], [-5.46, 2.39, 30.51], [-1.83, 0.78, 30.53], [-6.74, 3.52, 30.48], [-0.55, 5.94, 30.51], [-4.18, 3.52, 30.48], [-3.11, 5.94, 30.51], [-1.83, 1.95, 29.34], [-5.46, 1.22, 29.32]], "largest_force_eV_per_A": 0.059}, "run_times": ["structure search with the learned potential PET-MAD and D3 (120 atoms): 261 s on 16 vCPUs (AMD EPYC).", "r²SCAN+rVV10 potentials and edges of a bulk crystal in our DFT code, 2 runs (3 to 12 atoms): 5 to 10 s each on 16 vCPUs (AMD EPYC).", "HSE06 band edges of a bulk crystal in our DFT code (3 atoms): 8 s on 16 vCPUs (AMD EPYC).", "HSE06 band edges of a bulk crystal in our DFT code (12 atoms): 72 s on 16 vCPUs (AMD EPYC).", "r²SCAN+rVV10 relaxation of a slab in our DFT code, 3 runs (48 to 120 atoms): 17 to 187 s each on 16 vCPUs (AMD EPYC).", "r²SCAN+rVV10 single point of a slab in our DFT code, 3 runs (48 to 120 atoms): 15 to 157 s each on 16 vCPUs (AMD EPYC, Intel Xeon)."]}